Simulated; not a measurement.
{"formula": "Y2Pt6P", "space_group": "R-3m", "property": "plasma frequency and Fermi velocity", "method": {"name": "r²SCAN", "program": "The DFT code and BoltzTraP2 26.3.1", "known_error": "In our tests on 28 metals, its plasma frequencies missed the measured ones by 13% in the median and were mostly too high, most of all in the magnets Fe and FeSn, at 1.7 and 2.6 times the measured."}, "notes": ["BoltzTraP2 interpolated the bands from 1156 irreducible k-points. The sums over the Fermi surface are at 300 K, without spin–orbit coupling. The plasma frequency is Drude's, unscreened. All electrons are taken to have one mean free path λ, which isn't calculated. Correlations that make electrons heavier are left out."], "structure": {"cell": {"a": 5.631, "c": 17.12}, "sites": [["Y", "6c", 0, 0, 0.2793], ["Pt", "18h", 0.1664, 0.8336, 0.5665], ["P", "3a", 0, 0, 0]], "relaxed_in": "r²SCAN", "starting_structure": "a guess, made by putting other elements into another crystal's structure, and relaxing or resizing it with learned potentials"}, "values": {"plasma_frequency_eV": 4.5, "rms_fermi_velocity_1e5_m_per_s": 6.95, "resistivity_times_mean_free_path_1e-16_ohm_m2": 17.8, "lowest_plasma_frequency_eV": 3.93, "highest_plasma_frequency_eV": 5.47, "resistivity_times_mean_free_path_along_best_axis_1e-16_ohm_m2": 12.7, "resistivity_times_mean_free_path_along_worst_axis_1e-16_ohm_m2": 22.1}, "ground_state": {"method": "r²SCAN", "program": "dft", "energy_above_hull_meV_per_atom": 0, "magnetic_order": "none"}, "notes_on_the_results": {"notes": ["The plasma frequency is 3.93 eV in the ab plane and 5.47 along c, with a root mean square of 4.50. On their own k-mesh, these sums have 0.28 states per eV and atom at the Fermi level.", "The resistivity times λ is 22.1 × 10⁻¹⁶ Ω m² in the ab plane and 12.7 along c, with a harmonic mean of 17.8."]}, "run_times": {"this_property": ["r²SCAN single point with band energies (9 atoms, 320 k-points, bands at 55 k-points): 14 s on 4 vCPUs (AMD EPYC).", "r²SCAN single point with band energies, 6 runs (9 atoms, 320 k-points): from 9 s (bands at 165 k-points) to 28 s (bands at 1,156 k-points) on 16 vCPUs (AMD EPYC), summing to 99 s.", "BoltzTraP2, band interpolation and Boltzmann transport, 4 runs (9 atoms, 6 bands): from 7 s (165 irreducible k-points) to 17 s (1,156 irreducible k-points) on 4 vCPUs (AMD EPYC), summing to 40 s.", "Together these used 30 vCPU-minutes."]}}